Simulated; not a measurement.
{"material": "amorphous Si₅₁Ta₂₈Sc₂₁ oxide", "family": "silicate, aluminate and oxynitride glasses", "design": {"Al": 0, "Mg": 0, "Sr": 0, "La": 0, "Y": 0, "Sc": 21, "Ta": 28, "Ti": 0, "nitrogen": 0}, "nominal_atomic_percent": {"Si": 16.8, "Ta": 9.23, "Sc": 6.92, "O": 67.05}, "method": "One small cell of this glass, which a learned potential quenched from the melt. r²SCAN in the DFT code relaxed the atoms without spin, in a cell whose volume the potential had set, and HSE06 was run on the result. A gap lies between a cell's highest filled and lowest empty levels at Γ, so tail and defect states count. The formation energy is from the elements' crystals and O₂ and N₂ molecules, with no correction. The quench is many orders of magnitude faster than any real melt's, and the glass has no hydrogen or pores, so a deposited film may be denser or lighter. This composition may crystallise or unmix when it is really melted.", "check_against_measurements": "None of these values has been checked against measurements.", "atoms_in_the_cell": {"O": 53, "Sc": 5, "Si": 14, "Ta": 7}, "shows_crystalline_order": false, "formation_energy_ev_per_atom": -3.049, "r2scan_gap_ev": 4.072, "hse06_gap_ev": 5.222, "relaxation": {"converged": true, "steps": 12, "energy_change_ev": -0.293, "largest_force_left_ev_per_angstrom": 0.029}, "structure_from_the_learned_potential": {"cubic_cell_side_angstrom": 10.501, "positions_angstrom": {"O": [[3.376, 9.424, 0.421], [6.51, 3.009, 2.591], [1.551, 7.289, 10.027], [1.763, 0.167, 2.317], [8.915, 2.856, 5.457], [1.87, 2.91, 1.824], [5.685, 5.302, 8.095], [8.012, 5.703, 7.279], [9.114, 8.684, 3.718], [1.26, 2.69, 8.201], [5.38, 2.662, 4.95], [1.851, 7.695, 7.409], [0.63, 9.4, 9.116], [8.126, 7.079, 1.825], [2.718, 5.444, 1.161], [4.279, 8.005, 6.22], [2.204, 0.231, 7.46], [5.087, 0.075, 5.416], [4.062, 6.673, 9.742], [4.202, 3.109, 0.979], [3.046, 1.249, 9.595], [6.039, 7.941, 8.944], [4.797, 0.667, 2.403], [6.722, 8.775, 4.881], [3.805, 4.299, 3.277], [8.323, 1.634, 0.936], [0.421, 1.543, 4.452], [9.548, 3.099, 2.85], [6.052, 5.828, 2.793], [4.275, 1.814, 7.2], [10.459, 4.791, 7.669], [10.306, 6.388, 3.165], [7.234, 10.446, 3.021], [10.358, 8.409, 1.461], [3.213, 9.144, 4.042], [5.707, 8.154, 1.425], [0.595, 0.923, 0.063], [4.56, 9.936, 8.434], [6.007, 0.237, 0.186], [6.435, 5.958, 0.132], [9.622, 1.125, 7.87], [9.976, 6.454, 5.728], [6.261, 4.968, 5.459], [6.951, 0.306, 7.39], [7.129, 3.148, 7.309], [9.902, 7.247, 8.273], [0.53, 4.252, 4.658], [2.143, 4.936, 9.116], [1.134, 9.408, 5.367], [10.396, 3.857, 10.167], [1.928, 6.486, 4.79], [8.5, 0.257, 5.297], [3.041, 1.476, 4.823]], "Sc": [[5.857, 9.209, 6.806], [10.249, 2.554, 1.13], [5.144, 9.588, 3.592], [3.234, 1.352, 1.135], [1.234, 9.433, 0.672]], "Si": [[10.08, 2.952, 4.34], [6.585, 6.736, 1.567], [4.465, 1.543, 5.604], [2.62, 6.041, 10.168], [0.429, 5.851, 4.551], [3.113, 3.981, 1.804], [9.476, 7.631, 2.526], [7.973, 9.641, 4.288], [3.595, 0.729, 8.185], [6.767, 4.703, 6.997], [0.772, 4.079, 8.856], [5.618, 6.371, 9.286], [9.567, 6.038, 7.226], [0.845, 7.871, 8.634]], "Ta": [[0.835, 0.899, 8.662], [1.762, 0.26, 4.189], [8.16, 1.55, 6.742], [5.626, 4.202, 3.787], [2.536, 8.051, 5.635], [6.728, 1.296, 1.739], [5.082, 9.181, 10.266]]}}, "structure_relaxed_by_dft": {"cubic_cell_side_angstrom": 10.501, "positions_angstrom": {"O": [[3.439, 9.387, 0.458], [6.566, 2.9, 2.77], [1.625, 7.308, 10.027], [1.811, 0.147, 2.263], [8.958, 2.869, 5.426], [1.928, 2.893, 1.828], [5.669, 5.311, 7.949], [8.004, 5.765, 7.214], [9.047, 8.611, 3.75], [1.248, 2.647, 8.289], [5.137, 2.793, 4.997], [1.807, 7.765, 7.391], [0.563, 9.371, 9.171], [8.22, 7.038, 1.742], [2.737, 5.381, 1.072], [4.251, 8.094, 6.172], [2.163, 0.19, 7.527], [5.039, 0.184, 5.505], [4.107, 6.586, 9.679], [4.284, 3.067, 1.032], [2.951, 1.177, 9.672], [6.014, 7.946, 8.824], [4.771, 0.652, 2.495], [6.71, 8.823, 4.989], [3.805, 4.386, 3.245], [8.337, 1.592, 1.086], [0.34, 1.59, 4.18], [9.531, 3.376, 2.811], [6.125, 5.7, 2.576], [4.165, 1.859, 7.29], [10.309, 4.63, 7.703], [10.318, 6.359, 3.221], [7.186, 10.375, 3.053], [10.456, 8.427, 1.593], [3.147, 9.226, 4.07], [5.831, 8.042, 1.198], [0.512, 0.915, 0.086], [4.564, 9.972, 8.463], [6.0, 0.242, 0.231], [6.565, 5.907, 10.432], [9.592, 1.13, 7.885], [10.103, 6.439, 5.807], [6.346, 4.998, 5.35], [6.977, 0.314, 7.344], [7.153, 3.171, 7.233], [9.946, 7.131, 8.359], [0.611, 4.247, 4.682], [2.081, 4.98, 9.017], [1.039, 9.441, 5.303], [10.454, 3.88, 10.255], [1.988, 6.528, 4.755], [8.547, 0.287, 5.262], [2.895, 1.458, 4.929]], "Sc": [[5.83, 9.219, 6.877], [10.301, 2.599, 1.207], [5.078, 9.673, 3.779], [3.295, 1.326, 1.19], [1.268, 9.423, 0.69]], "Si": [[10.063, 3.044, 4.27], [6.701, 6.639, 1.393], [4.327, 1.626, 5.689], [2.648, 6.016, 10.099], [0.496, 5.847, 4.589], [3.16, 3.966, 1.781], [9.504, 7.594, 2.56], [7.963, 9.625, 4.338], [3.535, 0.724, 8.25], [6.797, 4.722, 6.902], [0.742, 4.056, 8.883], [5.649, 6.361, 9.163], [9.585, 5.981, 7.26], [0.845, 7.869, 8.662]], "Ta": [[0.781, 0.884, 8.721], [1.679, 0.282, 4.142], [8.18, 1.565, 6.715], [5.624, 4.208, 3.75], [2.495, 8.117, 5.623], [6.73, 1.252, 1.812], [5.115, 9.179, 10.266]]}}, "run_times": ["a learned potential's quench at 7 K/ps in LAMMPS, 4 melts to a run, 4 runs (397 to 398 atoms): 2,697 to 3,364 s each on 4 vCPUs (AMD EPYC, Intel Xeon).", "a learned potential's quench of 6 small cells in LAMMPS (79 atoms): 188 s on 4 vCPUs (AMD EPYC).", "r²SCAN relaxation, 6 runs (79 to 82 atoms): 34 to 76 s each on 16 vCPUs (AMD EPYC, Intel Xeon).", "r²SCAN single point, 6 runs (79 to 82 atoms): 5 to 16 s each on 16 vCPUs (AMD EPYC, Intel Xeon).", "HSE06 single point, 6 runs (79 to 82 atoms): 19 to 26 s each on 16 vCPUs (AMD EPYC, Intel Xeon)."]}